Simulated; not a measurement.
{"series": "Adsorption of the hydrides of group 16 on bare monoclinic ZrO₂(-111)", "what_changes": "the element", "about": "These values are gathered from the members' own records, and the series may have further members that aren't given here. A pair of members is compared in the methods that have both. The methods disagree on it if two put it in opposite orders, each by more than any stated margin, and it's otherwise too close to tell if one is within that margin. Signs are counted likewise. A percentage is null where the mean size is within the margin. Agreement between methods doesn't show that they're right.", "quantities": [{"quantity": "adsorption energy, in eV", "methods_and_checks": ["Plane-wave PAW DFT, with one adsorbate in a periodic slab's cell. A learned potential proposed the poses, r²SCAN+rVV10 relaxed the best, and the other functionals took its lowest structure, which they relaxed again on metals and left as it was elsewhere, so another form may be lower in them. Each value is for the lowest structure found in which the adsorbate stays whole, counted from the clean slab and the free adsorbate, and is negative for binding. A member that reacted in every start, or in effect in its lowest structure, is missing. Reactions weren't searched for and no barrier was calculated, so a member with no remark on a lower product may be only metastable too. Members can also differ in their cell, as each one's coverage shows, and unlike surfaces in their slab's thickness and in how fully they're ended."], "members": [{"member": "H2O", "note": "0.8 per nm²; O bonded to the surface's Zr at 2.26 Å, hydrogen-bonded; the search also met a lower product of a reaction, at -1.52 eV in r²SCAN+rVV10", "r²SCAN+rVV10": -1.34, "rev-vdW-DF2": -1.18, "RPBE-D3": -1.02, "HSE06-D3": -1.27, "ωB97M-V": -1.31}, {"member": "H2S", "note": "0.8 per nm²; S bonded to the surface's Zr at 2.85 Å, hydrogen-bonded; the search also met a lower product of a reaction, at -1.52 eV in r²SCAN+rVV10; its class is unchecked against measurements", "r²SCAN+rVV10": -0.84, "rev-vdW-DF2": -0.75, "RPBE-D3": -0.67, "HSE06-D3": -0.89, "ωB97M-V": -0.79}, {"member": "H2Se", "note": "0.8 per nm²; Se bonded to the surface's Zr at 3.12 Å; the search also met a lower product of a reaction, at -1.66 eV in r²SCAN+rVV10; its class is unchecked against measurements", "r²SCAN+rVV10": -0.67, "rev-vdW-DF2": -0.57, "RPBE-D3": -0.51, "HSE06-D3": -0.75, "ωB97M-V": -0.64}], "agreement": {"margin": 0.05, "all methods": {"on_each_member's_sign": {"agree": 3, "disagree": 0}, "on_each_pair's_order": {"agree": 3, "disagree": 0}}, "rev-vdW-DF2 against r²SCAN+rVV10": {"on_each_member's_sign": {"agree": 3, "disagree": 0}, "on_each_pair's_order": {"agree": 3, "disagree": 0}, "mean_difference": 0.117, "mean_absolute_difference_as_percent_of_the_mean_size": 12.3, "mean_absolute_difference_in_changes_between_members_as_percent_of_their_mean_size": 10.4}, "RPBE-D3 against r²SCAN+rVV10": {"on_each_member's_sign": {"agree": 3, "disagree": 0}, "on_each_pair's_order": {"agree": 3, "disagree": 0}, "mean_difference": 0.217, "mean_absolute_difference_as_percent_of_the_mean_size": 22.8, "mean_absolute_difference_in_changes_between_members_as_percent_of_their_mean_size": 23.9}, "HSE06-D3 against r²SCAN+rVV10": {"on_each_member's_sign": {"agree": 3, "disagree": 0}, "on_each_pair's_order": {"agree": 3, "disagree": 0}, "mean_difference": -0.02, "mean_absolute_difference_as_percent_of_the_mean_size": 7.0, "mean_absolute_difference_in_changes_between_members_as_percent_of_their_mean_size": 22.4}, "ωB97M-V against r²SCAN+rVV10": {"on_each_member's_sign": {"agree": 3, "disagree": 0}, "on_each_pair's_order": {"agree": 3, "disagree": 0}, "mean_difference": 0.0367, "mean_absolute_difference_as_percent_of_the_mean_size": 3.9, "mean_absolute_difference_in_changes_between_members_as_percent_of_their_mean_size": 3.0}}}]}